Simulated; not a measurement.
{"series": "Wet etching by HO₂⁻, as an oxidant, with 3 further water molecules: GeH–SiH₃, with SiH₃ or GeH₃ on the centre", "what_changes": "the number of GeH₃ groups on the centre", "about": "These values are gathered from the members' own records, and the series may have further members that aren't given here. A pair of members is compared in the methods that have both. The methods disagree on it if two put it in opposite orders, each by more than any stated margin, and it's otherwise too close to tell if one is within that margin. Signs are counted likewise. A percentage is null where the mean size is within the margin. Agreement between methods doesn't show that they're right.", "quantities": [{"quantity": "the free-energy barrier at 25 °C, in kJ/mol, as the largest rise from the separate reactants, their complex or an intermediate", "methods_and_checks": ["Each cluster is a free molecule, whose name gives the bond that breaks after a dash, or as atoms 1 and 2 of its SMILES, and one step's rate isn't a film's etch rate. The functionals' values are def2-TZVPD single points by PySCF 2.15.1, in SMD water unless another continuum is named, on B3LYP-D4's structures, which a learned potential proposed, and with B3LYP-D4's vibrations. Any CCSD(T) is Psi4 1.11's DLPNO, with MP2's correction to the basis limit and ωB97M-V's solvation. The separate reactants are the cluster alone, and the etchant with its waters, each at 1 mol/L but for water, which is pure. Every method's barrier is along the path whose top is the lowest found by ωB97M-V, though it may start from a minimum beside that path, and every method's highest free energy is on that same path, which needn't be the lowest by the other methods. These calculations missed their check against measurements. ωB97M-V's barriers are 13 kJ/mol (17%) off on average for molecules in water, and order 49 of 53 clearly different pairs rightly, but its differences are about as far off as the measured ones are large. Against films' etch rates it's 27 kJ/mol (30%) off for Si, Ge and their compounds, and 44 (54%) too low for metals' oxides. It orders only 24 of 35 clear pairs of films rightly, and wrongly makes nitride faster than silica in dilute HF, and Ge slower than Si in H₂O₂.", "In our oxidations by peroxides, ωB97M-V is on average 14 kJ/mol (about 12% of the barrier) above CCSD(T) at 100 highest saddles whose O–O is over 1.7 Å, by up to 49, but on average level with it at 292 shorter ones. So a barrier with a long O–O is probably too high, and its choice between two mechanisms with unlike O–O lengths is unreliable.", "The products' complex is the lowest oxidised form that was found, which may lie further steps beyond the last saddle."], "members": [{"member": "GeH(SiH₃)₂–SiH₃", "note": "Oxidation in several steps.", "ωB97M-V": 54.1, "r²SCAN-D4": 47.5, "LC-ωPBE-D3(BJ)": 97.7, "ωB97M-V in C-PCM": 50.7}, {"member": "GeH(GeH₃)(SiH₃)–SiH₃", "note": "Oxidation in several steps.", "ωB97M-V": 56.0, "r²SCAN-D4": 46.1, "LC-ωPBE-D3(BJ)": 102.0, "ωB97M-V in C-PCM": 47.2}, {"member": "GeH(GeH₃)₂–SiH₃", "note": "Oxidation in several steps.", "ωB97M-V": 59.3, "r²SCAN-D4": 43.5, "ωB97M-V in C-PCM": 44.2}]}, {"quantity": "the path's highest free energy above the separate reactants at 25 °C, in kJ/mol", "methods_and_checks": ["Each cluster is a free molecule, whose name gives the bond that breaks after a dash, or as atoms 1 and 2 of its SMILES, and one step's rate isn't a film's etch rate. The functionals' values are def2-TZVPD single points by PySCF 2.15.1, in SMD water unless another continuum is named, on B3LYP-D4's structures, which a learned potential proposed, and with B3LYP-D4's vibrations. Any CCSD(T) is Psi4 1.11's DLPNO, with MP2's correction to the basis limit and ωB97M-V's solvation. The separate reactants are the cluster alone, and the etchant with its waters, each at 1 mol/L but for water, which is pure. Every method's barrier is along the path whose top is the lowest found by ωB97M-V, though it may start from a minimum beside that path, and every method's highest free energy is on that same path, which needn't be the lowest by the other methods. These calculations missed their check against measurements. ωB97M-V's barriers are 13 kJ/mol (17%) off on average for molecules in water, and order 49 of 53 clearly different pairs rightly, but its differences are about as far off as the measured ones are large. Against films' etch rates it's 27 kJ/mol (30%) off for Si, Ge and their compounds, and 44 (54%) too low for metals' oxides. It orders only 24 of 35 clear pairs of films rightly, and wrongly makes nitride faster than silica in dilute HF, and Ge slower than Si in H₂O₂.", "In our oxidations by peroxides, ωB97M-V is on average 14 kJ/mol (about 12% of the barrier) above CCSD(T) at 100 highest saddles whose O–O is over 1.7 Å, by up to 49, but on average level with it at 292 shorter ones. So a barrier with a long O–O is probably too high, and its choice between two mechanisms with unlike O–O lengths is unreliable.", "The products' complex is the lowest oxidised form that was found, which may lie further steps beyond the last saddle."], "members": [{"member": "GeH(SiH₃)₂–SiH₃", "ωB97M-V": 54.1, "r²SCAN-D4": 47.5, "LC-ωPBE-D3(BJ)": 97.7, "ωB97M-V in C-PCM": 50.7}, {"member": "GeH(GeH₃)(SiH₃)–SiH₃", "ωB97M-V": 56.0, "r²SCAN-D4": 46.1, "LC-ωPBE-D3(BJ)": 102.0, "ωB97M-V in C-PCM": 47.2}, {"member": "GeH(GeH₃)₂–SiH₃", "ωB97M-V": 59.3, "r²SCAN-D4": 43.5, "ωB97M-V in C-PCM": 44.2}]}]}